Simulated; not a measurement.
{"formula": "RhPtAl2", "space_group": "P4/mmm", "property": "Bader charges", "method": {"name": "r²SCAN, with Bader's analysis of the density", "program": "our DFT code", "known_error": "In our tests on over 100 crystals, our DFT code's and VASP's mean charges of an element differed by 0.01 e in the median, and by about 0.3 e at most, in perchlorates, where our DFT code's match a calculation with all the electrons."}, "notes": ["A Bader charge is not an oxidation state: in a salt it's usually smaller, and in an alloy it also counts how the atoms share the space.", "Our own script averages the atoms' charges, and gives any maximum of the density on a bond between two like atoms of a non-metal or metalloid to those atoms.", "Electrons between the atoms, as in an electride, count as an atom's unless the density has a maximum there.", "The values leave out spin–orbit coupling."], "values": {"mean_charges_e": {"Rh": -1.99, "Pt": -2.23, "Al": 2.11}, "mean_basin_volumes_Å3": {"Pt": 23.6, "Rh": 21.5, "Al": 5.1}}, "structure": {"cell": {"a": 3.095, "c": 5.77}, "sites": [["Pt", "1a", 0, 0, 0], ["Rh", "1b", 0, 0, 0.5], ["Al", "2h", 0.5, 0.5, 0.2562]], "relaxed_in": "r²SCAN", "starting_structure": "a guess, made by putting other elements into a structure that a learned potential had relaxed, and scaling its cell"}, "ground_state": {"method": "r²SCAN", "program": "our DFT code", "energy_above_hull_meV_per_atom": 72, "magnetic_order": "none"}, "run_times": {"this_property": ["Our DFT code, r²SCAN single point with Bader charges (4 atoms, 3,600 k-points): 16 s on 4 vCPUs (AMD EPYC)."]}}